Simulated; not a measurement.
{"formula": "BaSrTi2O6", "space_group": "Fm-3m", "property": "a U for most anions' p and metals' d shells, and the gap", "method": {"name": "ACBN0, starting from the crystal as relaxed in r²SCAN", "program": "Octopus 16.4; Quantum ESPRESSO 7.5", "run_in": "PBEsol+U by ACBN0", "as_run": ["Octopus calculated a U, less its J, for each shell below, from its own orbitals and occupations by ACBN0, self-consistently in PBEsol, without spin or spin–orbit coupling and with no atom moved."], "by_quantity": ["band gap: PBEsol with ACBN0's U's"], "in_general": "ACBN0 gives most anions' p shells and most metals' filled or filling d shells a U, from their Hartree–Fock energy, self-consistently in PBEsol without spin–orbit coupling. Its orbitals aren't orthogonalised, which can change gaps by 1 eV. A magnet starts from its ground state's order, and its orbitals' states aren't searched. On 67 crystals, four magnetic, our tests missed measured gaps by 0.5 eV on average, and by up to 2.4. Octopus calculates the U's and the bands, and Quantum ESPRESSO checks the gap with the same U's. Our own scripts read the gaps from them.", "caveats": ["The real crystal has Ba and Sr at random. This is an ordered cubic model of it, in which they alternate."]}, "notes": ["Octopus calculated a U, less its J, for each shell below, from its own orbitals and occupations by ACBN0, self-consistently in PBEsol, without spin or spin–orbit coupling and with no atom moved.", "Hubbard U: Ti 3d 0.50 and O 2p 7.47 eV. No other shell gets one. A state counts towards a U by its share on that shell, so the U is smaller, often by half, where the shell's band mixes with another.", "The band edges were sought on the k-mesh, and at the ground state's own edges and nearest valleys."], "structure": {"cell": {"a": 7.905}, "sites": [["Ba", "4a", 0, 0, 0], ["Sr", "4b", 0.5, 0.5, 0.5], ["Ti", "8c", 0.25, 0.25, 0.25], ["O", "24d", 0, 0.25, 0.25]], "relaxed_in": "r²SCAN", "starting_structure": "a guess, made by putting Sr on some of the Ba sites of a supercell of BaTiO3"}, "values": {"band_gap_by_ACBN0_in_eV": 2.89, "mean_U_of_the_most_electronegative_anion's_p_shell_by_ACBN0_in_eV": 7.5}, "notes_on_the_results": {"notes": ["Band gap: those U's give 2.89 eV (Quantum ESPRESSO, which checks it, gives 2.92 eV). It is direct. In plain PBEsol, on the same structure, the gap is 1.81 eV."]}, "run_times": {"this_calculation": ["Octopus, PBEsol ACBN0 self-consistent DFT+U ground state with a second run without U (10 atoms, 4×4×4 k-mesh, 34×34×34 real-space grid): 18 min on 16 vCPUs (AMD EPYC)."]}}